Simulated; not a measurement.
{"formula": "Y3Sn7", "space_group": "Cmmm", "property": "orbital make-up of the electronic states", "method": {"name": "r²SCAN, with Löwdin's projections of the states", "program": "our DFT code", "known_error": "In our tests on 61 crystals, our DFT code and VASP agreed within 0.05 eV on a centre and 1 point on a share nine times in ten, but another choice of orbitals often changes a share by 10 to 60% of itself, and typically moves a centre by 0.1 eV, or by 0.3 for an early metal's d and 0.7 for a metal's p."}, "notes": ["Our DFT code projects the states on free atoms' orbitals, made orthogonal by Löwdin's method, and our own script averages over energy, so counts and shares are approximate.", "A shell's centre is the mean energy of the middle 80% of its filled states, over all its element's atoms, and its marks are the means around their 10% and 90% points. Its count includes its share of the bonds, so a formally empty shell has one too.", "Energies are from the Fermi level, and states are counted down to −17 eV. A shell may have gaps between its marks, so its centre is a mean and needn't be a level. Weight in a distant band can pull a mark far out, and the centre too.", "Densities of states are of both spins, and are converged to about 5%, except beside narrow peaks and in dips. Those at the Fermi level are averaged over about 0.1 eV, so beside a steep edge they take in its tail.", "The rest of the states lies in shells that aren't named, such as most elements' outer s, or in no orbital, as between the atoms. Most metals' empty p shells aren't projected on, so their neighbours' counts and shares take in part of that weight.", "The d shell of Y is wide enough to take in part of the neighbours' states, so its weight in the filled states and at the Fermi level can be too high.", "These states are calculated without spin–orbit coupling, which would split Sn 5p."], "values": {"filled_shells": {"Y 4d": {"electrons_per_atom": 2.2, "centre_eV": -2.5, "lower_mark_eV": -7.2, "upper_mark_eV": -0.4}, "Sn 5s": {"electrons_per_atom": 1.5, "centre_eV": -7.21, "lower_mark_eV": -9.8, "upper_mark_eV": -2.6}, "Sn 5p": {"electrons_per_atom": 2.6, "centre_eV": -2.9, "lower_mark_eV": -7.4, "upper_mark_eV": -0.7}}, "states_at_the_fermi_level_per_eV_per_atom": 0.33, "mean_states_per_eV_per_atom_in_ranges_from_the_fermi_level": {"−1.5 to 0 eV": 0.51, "−0.3 to 0 eV": 0.45, "0 to 0.3 eV": 0.32, "0 to 1.5 eV": 0.45}, "shares_at_the_fermi_level_percent": {"Sn 5p": 53, "Y 4d": 33, "Sn 5s": 10, "the rest": 4}, "states_at_the_fermi_level_per_eV_per_atom_of_its_element": {"Y 4d": 0.36, "Sn 5s": 0.049, "Sn 5p": 0.25}}, "structure": {"cell": {"a": 4.43, "b": 26.383, "c": 4.475}, "sites": [["Y", "2a", 0, 0, 0], ["Y", "4i", 0, 0.1864, 0], ["Sn", "2c", 0.5, 0, 0.5], ["Sn", "4i", 0, 0.4041, 0], ["Sn", "4j", 0, 0.0962, 0.5], ["Sn", "4j", 0, 0.2876, 0.5]], "relaxed_in": "r²SCAN", "starting_structure": "a guess, made by putting other elements into a known structure and scaling its cell"}, "ground_state": {"method": "r²SCAN", "program": "our DFT code", "energy_above_hull_meV_per_atom": 37, "magnetic_order": "none"}, "notes_on_the_results": {"notes": ["Within 1.5 eV of the Fermi level the density of states, per eV and atom and averaged over about 0.1 eV, is highest (0.69) at −1.40 eV. Within 1.5 eV of the Fermi level it is lowest (0.31) at +0.10 eV.", "The remaining notes are on the crystal's structure and ground state.", "Another structure of this formula, one built by analogy with a form of Tb₃Sn₇, in space group Cmmm too but with its atoms arranged differently, lies 18 meV per atom below the crystal."]}, "run_times": {"this_property": ["Our DFT code, r²SCAN single point with density of states (10 atoms, 8×8×8 k-mesh, 15×15×15 k-mesh for the density of states): 46 s on 16 vCPUs (AMD EPYC)."]}}